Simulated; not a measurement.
{"property": "segregation of a dopant, solute or vacancy to a planar fault", "host": "AlSb", "host_structure": "zinc-blende", "fault": "intrinsic stacking fault on (1 1 1)", "guest": "Ga on a site of Al, neutral", "series": ["Guests on sites of Al at the intrinsic stacking fault on (1 1 1) in zinc-blende AlSb"], "definition": "A segregation energy is that of the cell with the guest at a site, less that with it at the reference, 13.8 Å from the fault's middle. A negative one means that the fault binds the guest. The record is for this charge alone, which needn't be the stable one.", "method": "r²SCAN in VASP 6.6.1, with plane waves and PAW, in a fixed periodic cell of 192 sites, in which the faults lie 29 Å apart and the guest 15.1 Å from its images. The learned potential PET-MAD, which knows no charge, relaxed 20 starts, with the guest or its neighbours pushed off each site. r²SCAN relaxed every atom, from each ideal site, shaken and without symmetry. It took the PAW files Sb_GW, Al and Ga_d, and our own optimiser moved the atoms. Any Bader charges are critic2's, on VASP's grid, and any moments are within the PAW spheres. The plane waves had a cutoff of 350 eV, with Gaussian smearing of 0.01 eV, and energies are taken to zero width. The k-mesh was 2×2×1, shifted off Γ. Each final structure was run with and without spin, unless it had closed shells and a gap of over 0.4 eV, and the lower state kept. HSE06 and PBEsol repeated the main sites as single points on r²SCAN's structures, at 350 and 350 eV. The structures were scaled by 0.998 for PBEsol, which brings the pure host to that functional's own volume. HSE06 began from r²SCAN's spin, at the one k-point (¼, ¼, ¼) and with a coarser grid for the orbitals, and its energies add r²SCAN's change from those to its own mesh and grid. There is no spin–orbit coupling, and no vibration or temperature. Neighbours are listed out to 3.26 Å, or to 1.22 times the nearest one's distance if that is more. The clean fault's and the perfect crystal's values are from smaller cells, with their own meshes and cutoffs.", "known_errors": "No segregation energy has been checked against a measurement. Wider or longer cells moved ten guests' energies by 0.003 eV (3%) on average, and at most by 0.019. A search with about three times the starts, and harder shakes, changed one of 32 cases drawn at random by over 0.01 eV: an interstitial H, by 0.08. None of those guests had a lone pair. Any checks and tests that are quoted were made in another program, our DFT code, on like cells. On 33 cases in semiconductors, the two programs' segregation energies differed on average by 0.005 eV (2%) in r²SCAN and 0.004 (2%) in HSE06, and at most by 0.04 of 1.5 eV.", "segregation_energy_on_the_site_nearest_the_fault's_middle_eV": {"r2SCAN": 0.009, "HSE06": 0.007, "PBEsol": 0.01}, "agreement": "Every method is within 0.01 of zero.", "lowest_site_near_the_fault": {"height_ang": -3.14, "segregation_energy_eV": {"r2SCAN": 0.004, "HSE06": 0.004, "PBEsol": 0.004}}, "sites": [{"height_ang": 0.45, "segregation_energy_eV": {"r2SCAN": 0.009, "HSE06": 0.007, "PBEsol": 0.01}, "r2SCAN": {"without_the_guest": {"stacking": "hexagonal", "neighbours_ang": "3 Sb at 2.679, 1 Sb at 2.688"}, "neighbours_ang": "3 Sb at 2.669, 1 Sb at 2.676", "move_off_the_site_ang": 0.01, "bader_charge_e": 0.4, "gap_on_a_mesh_that_misses_the_band_edges_eV": 1.6}}, {"height_ang": -3.14, "segregation_energy_eV": {"r2SCAN": 0.004, "HSE06": 0.004, "PBEsol": 0.004}, "r2SCAN": {"without_the_guest": {"stacking": "hexagonal", "neighbours_ang": "3 Sb at 2.678, 1 Sb at 2.688"}, "neighbours_ang": "3 Sb at 2.668, 1 Sb at 2.677", "move_off_the_site_ang": 0.0, "bader_charge_e": 0.4, "gap_on_a_mesh_that_misses_the_band_edges_eV": 1.62}}, {"height_ang": 4.03, "segregation_energy_eV": {"r2SCAN": 0.005}, "r2SCAN": {"without_the_guest": {"stacking": "cubic", "neighbours_ang": "4 Sb at 2.676"}, "neighbours_ang": "4 Sb at 2.665", "move_off_the_site_ang": 0.01, "bader_charge_e": 0.4, "gap_on_a_mesh_that_misses_the_band_edges_eV": 1.61}}, {"height_ang": 11.17, "segregation_energy_eV": {"r2SCAN": 0.0}, "r2SCAN": {"without_the_guest": {"stacking": "cubic", "neighbours_ang": "4 Sb at 2.676"}, "neighbours_ang": "4 Sb at 2.665", "move_off_the_site_ang": 0.0, "bader_charge_e": 0.4, "gap_on_a_mesh_that_misses_the_band_edges_eV": 1.62}}, {"height_ang": -13.85, "role": "the reference", "stands_at_eV": 0.0, "r2SCAN": {"without_the_guest": {"stacking": "cubic", "neighbours_ang": "4 Sb at 2.676"}, "neighbours_ang": "4 Sb at 2.666", "move_off_the_site_ang": 0.0, "bader_charge_e": 0.4, "gap_on_a_mesh_that_misses_the_band_edges_eV": 1.63}}], "change_in_the_fault's_energy_for_each_percent_of_those_sites_mJ_per_m2": {"about": "It's an estimate for dilute guests spread at random, with no segregation. One part sums the energies on the 3 atomic planes of Al nearest the fault, and is uncertain by about 0.1, from the reference alone. The other is from the fault's own stress, as each per cent changes the lattice by −0.007%, taken as alike along all axes.", "r2SCAN": 0.1, "its_parts": {"from_the_sites": 0.2, "from_the_lattice": 0.0}}, "relaxation_volume_at_the_reference_from_the_cell's_pressure_r2SCAN_ang3": -1.3, "clean_fault_r2SCAN": {"energy_mJ_per_m2": 29.4, "expansion_along_the_normal_ang": 0.032, "volume_for_each_site_ang3": 29.55}, "perfect_crystal_r2SCAN": {"space_group": "F-43m (216)", "unstrained_cell_to_which_the_indices_refer": {"a_ang": 6.181, "b_ang": 6.181, "c_ang": 6.181, "alpha": 90.0, "beta": 90.0, "gamma": 90.0}, "bulk_modulus_at_fixed_shape_and_sites_GPa": 56, "unstrained_gap_on_its_own_denser_mesh_eV": 1.49}, "structures_r2SCAN": {"about": "The atoms are those nearest the guest, in Å from it, with z along the fault's normal.", "cell_ang": [[13.112, -7.57, 0.0], [0.0, 15.14, 0.0], [0.0, 0.0, 28.58]], "at_a_height_of_0.45_ang": ["Ga 0.000 0.000 0.000", "Sb 2.175 -1.258 -0.899", "Sb -2.176 -1.256 -0.900", "Sb -0.001 2.513 -0.899", "Sb -0.001 0.000 2.676", "Al 4.364 0.001 -0.002", "Al 2.183 3.780 -0.002", "Al 2.179 -3.783 -0.002", "Al -4.366 0.001 -0.003", "Al -2.187 3.779 -0.002", "Al -2.183 -3.782 -0.002", "Al -2.185 -1.262 3.573", "Al -0.001 2.523 3.574", "Al 2.184 -1.263 3.574", "Al -0.001 2.520 -3.587", "Al 2.181 -1.261 -3.588", "Al -2.184 -1.261 -3.589", "Sb -0.001 0.000 -4.489"], "at_the_reference": ["Ga 0.000 0.000 0.000", "Sb 0.001 -0.001 2.665", "Sb 2.176 1.256 -0.889", "Sb 0.001 -2.513 -0.888", "Sb -2.176 1.257 -0.890", "Al -2.183 -1.262 3.561", "Al 0.001 2.521 3.561", "Al 2.186 -1.261 3.562", "Al 0.002 -2.520 -3.565", "Al -4.365 -0.002 0.000", "Al -2.180 1.259 -3.566", "Al -2.181 3.781 0.000", "Al 2.183 1.259 -3.565", "Al 2.183 3.781 0.000", "Al -2.183 -3.781 0.000", "Al 4.367 -0.002 0.000", "Al 2.186 -3.781 0.000"]}, "run_times": ["r²SCAN relaxation of the perfect crystal, in VASP (2 atoms): 139 s on 16 vCPUs (AMD EPYC).", "r²SCAN relaxation of a fault, with single points of it and of the perfect crystal, in VASP (16 atoms): 606 s on 32 vCPUs (AMD EPYC).", "a search of a guest's sites and forms on the learned potential PET-MAD (192 atoms): 82 s on 16 vCPUs (AMD EPYC).", "r²SCAN runs of the wide cell without a guest, in VASP, 2 runs (192 atoms): 973 to 4,555 s each on 32 vCPUs (AMD EPYC, Intel Xeon).", "r²SCAN relaxation and single point of a guest at one site, in VASP, 5 runs (192 atoms): 3,992 to 4,232 s each on 32 vCPUs (AMD EPYC, Intel Xeon).", "HSE06 single points on r²SCAN's structures, in VASP, 3 runs (192 atoms): 2,270 to 3,570 s each on 32 vCPUs (AMD EPYC).", "PBEsol search for the perfect crystal's volume, in VASP (2 atoms): 26 s on 16 vCPUs (AMD EPYC).", "PBEsol single points on r²SCAN's structures, in VASP, 3 runs (192 atoms): 301 to 363 s each on 32 vCPUs (AMD EPYC, Intel Xeon)."]}